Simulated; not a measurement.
{"formula": "CsHg2F8", "space_group": "Immm", "property": "magnetic ordering temperature, exchange couplings and magnons", "method": {"name": "r²SCAN linear response, with a classical Monte Carlo", "program": "The DFT code and UppASD 6.0.2", "known_error": "Our tests had too few crystals with such spins to give its error, but a weak ferromagnet's temperature can be over ten times too high."}, "notes": ["These values belong to the calculated collinear order, which may well not be the real one, and another order would have others.", "The spins are turned slightly, with all the electrons free to relax, and the energy is mapped on E = −Σ J e·e over pairs of unit vectors, so a positive J favours parallel spins.", "The response is on a k-mesh of 252 points, with 232 empty bands and a smearing of 0.1 eV.", "The Curie–Weiss temperature is much rougher than an ordering temperature, and can have the wrong sign where couplings compete.", "An element's sites are numbered as they come in the structure.", "The values leave out spin–orbit coupling.", "The remaining notes are on the crystal's structure and ground state.", "Without a U, r²SCAN can turn an insulating oxide or halide with moments into a metal.", "r²SCAN can give a metal moments that are too large, or that the real one lacks, and can choose the wrong order."], "caution": "Some of these results are doubtful; see the notes after them.", "values": {"neel_temperature_K": null}, "structure": {"cell": {"a": 5.063, "b": 6.335, "c": 13.766}, "sites": [["Cs", "2a", 0, 0, 0], ["Hg", "4j", 0.5, 0, 0.2653], ["F", "4j", 0.5, 0, 0.1216], ["F", "4j", 0.5, 0, 0.4078], ["F", "8l", 0, 0.1852, 0.2317]], "relaxed_in": "r²SCAN", "starting_structure": "a guess, made by putting other elements into another crystal's structure, and relaxing or resizing it with learned potentials"}, "ground_state": {"method": "r²SCAN", "program": "dft", "energy_above_hull_meV_per_atom": 0, "magnetic_order": "antiferromagnetic", "kind_of_order_is_decided_in_this_method": false}, "notes_on_the_results": {"notes": ["None of the figures below is given as a value, since its spins lie on molecules or small clusters, whose atoms turn together, and the model takes each atom for a spin of its own.", "An oxide or a halide without a gap is often a false metal, whose couplings can be far from the real crystal's.", "In this calculation it is a metal. Its spins are Hg 0.36 and F2 0.08 μB, with what they induce around them.", "The chief couplings in meV, each with the first atom's number of such neighbours and how their spins lie: Hg–F2 +19.4 (1 at 1.96 Å, parallel), −1.3 (1 at 4.50 Å, opposed), +1.6 (2 at 6.63 Å, parallel); F2–F2 +0.17 (1 at 2.54 Å, opposed); Hg–Hg +0.03 (2 at 4.08 Å, parallel), −0.03 (2 at 4.08 Å, opposed), +5.4 (2 at 6.34 Å, parallel), +2.9 (1 at 6.46 Å, opposed), −2.7 (2 at 9.05 Å, opposed). They are chosen by strength, number and nearness, and the strongest left out is Hg–Hg −2.0 (2 at 12.67 Å, parallel).", "All of one atom's couplings add up to: Hg +36.1, F2 +24.8 meV. In such a sum each counts as positive where it favours this order. The model fades them out between 7 and 14 Å, and each sum is of the faded ones, though the chief couplings are given whole. In the model, parallel spins lie 2.4 meV per spin above this order, with the structure held.", "Cooled in UppASD, the model ends in another collinear order, 0.29 meV per spin below this order. That gain is 1.9% of the cooled state's energy. In that state the Hg–F2 pairs at 4.70 Å that are parallel in this order have a mean cosine of −1.00, and the Hg–Hg pairs at 9.84 Å that are parallel in this order have a mean cosine of −1.00.", "In a classical Monte Carlo (UppASD) the cooled state orders at 32 K, against 123 K in mean field. That state isn't the collinear order that was calculated. Its couplings of over a twentieth of the strongest join the spins only into chains. The Monte Carlo's figure then rests on what little holds the order together, and on the shape of the sample that was simulated, so it isn't given as a value. Whether and where the real crystal orders would also depend on quantum fluctuations and on the anisotropy, which is left out. The Curie–Weiss temperature is +65 K.", "The remaining notes are on the crystal's structure and ground state.", "The crystal's relaxation moved far from the starting structure.", "The crystal's relaxation began in space group C2 with 11 atoms in the primitive cell, and ended within 0.03 Å of the higher symmetry of space group Immm.", "The magnetic order is undecided, since the lowest states are too close to rank with confidence.", "The ground state's Fermi level lies about 0.4 eV above a gap of about 1.4 eV, with 2 electrons between them for every 22 atoms."]}, "run_times": {"this_property": ["r²SCAN single point (22 atoms, 48 k-points, spin-polarised, light settings): 36 s on 16 vCPUs (Intel Xeon).", "r²SCAN single point with exchange couplings (22 atoms, 252 k-points, spin-polarised): 2.2 h on 32 vCPUs (Intel Xeon).", "UppASD, classical Heisenberg Monte Carlo temperature scan with the model's ground state (8 spins and 884 couplings per cell, supercells of some thousands of spins): 39 s on 16 vCPUs (Intel Xeon).", "Together these used 72 vCPU-hours."]}}